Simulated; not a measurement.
{"series": "Local modes of v_C–H_i in diamond, by charge", "what_changes": "the charge", "about": "These values are gathered from the members' own records, and the series may have further members that aren't given here. A pair of members is compared in the methods that have both. The methods disagree on it if two put it in opposite orders, each by more than any stated margin, and it's otherwise too close to tell if one is within that margin. Signs are counted likewise. A percentage is null where the mean size is within the margin. Agreement between methods doesn't show that they're right.", "quantities": [{"quantity": "the harmonic wavenumber of the highest local vibrational mode of the defect's light atoms and their neighbours, in cm⁻¹", "methods_and_checks": ["Plane-wave PAW DFT in VASP, by finite displacements, in cells of 64 to 224 sites. Each method relaxes the defect itself, on one fixed lattice. A mode counts as local only outside the host's phonon bands, so a defect with none may still vibrate faster than one whose mode lies in a gap between them. Another method's value is for the mode that is highest in r²SCAN, though it may not be that method's own highest. It's r²SCAN's value times their ratio, which may be from a smaller cell or fewer k-points. A small v is a vacancy. For modes of H, r²SCAN passed a check against 43 measured lines, mostly stretches, in Si, Ge, III–V and II–VI compounds and oxides. Taking the anharmonic fundamental where one is given, it was 3.3% off on average and 12% at worst, and its changes between defects in one host were 15% off, with the right sign in all 61 that were over 3%. Ten of those stretches have only a harmonic value, which was 5% too high on average. With the same anharmonic shifts, HSE06 was about 4% off (mostly too high), PBEsol 6% (mostly too low) and RPBE 3%."], "members": [{"member": "-2", "note": "In r²SCAN it lies 106% above the host's phonon bands. The light atom with the largest share is H (92%), which is nearest to C at 1.10 Å.", "r²SCAN": 2782.0, "PBEsol": 2552.0, "RPBE": 2702.0}, {"member": "-1", "note": "In r²SCAN it lies 128% above the host's phonon bands. The light atom with the largest share is H (92%), which is nearest to C at 1.07 Å.", "r²SCAN": 3072.0, "HSE06": 3110.0, "PBEsol": 2927.0, "RPBE": 3031.0}], "agreement": {"margin": 10.0, "all methods": {"on_each_member's_sign": {"agree": 2, "disagree": 0}, "on_each_pair's_order": {"agree": 1, "disagree": 0}}, "PBEsol against r²SCAN": {"on_each_member's_sign": {"agree": 2, "disagree": 0}, "on_each_pair's_order": {"agree": 1, "disagree": 0}, "mean_difference": -188.0, "mean_absolute_difference_as_percent_of_the_mean_size": 6.4, "mean_absolute_difference_in_changes_between_members_as_percent_of_their_mean_size": 29.3}, "RPBE against r²SCAN": {"on_each_member's_sign": {"agree": 2, "disagree": 0}, "on_each_pair's_order": {"agree": 1, "disagree": 0}, "mean_difference": -60.5, "mean_absolute_difference_as_percent_of_the_mean_size": 2.1, "mean_absolute_difference_in_changes_between_members_as_percent_of_their_mean_size": 13.4}}}]}